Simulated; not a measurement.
{"material": "P6/mmm NbAu₂(10-11) on Pnma AgTe(010)", "family": "metals on semiconductors and insulators", "design": {"substrate": "AgTe", "film": "NbAu2", "fit": 1}, "method": "Our DFT code. r²SCAN+rVV10 with PAW at 480 eV and a dipole correction, on two stoichiometric slabs that meet at one interface, in vacuum. A metal's slab is about 12 Å thick, and another's about 18 to 22 Å, or less in the densest crystals. The learned potential PET-MAD, with D3, thins the strained film, relaxes each slab's far face, and searches the placings of a few stored endings. It moves a magnetic metal, and some other magnets, only as a whole, and those thin as a usual metal does. For up to three pairs of endings, DFT then relaxes up to 6 Å on each side of the interface, with the rest of the film rigid, and the same atoms of each slab alone. The values are those of the pair with the highest work of separation less the cost of its two cuts, which is the potential's less what the bare slabs gain in DFT. Band edges are the unstrained bulk crystals' in HSE06, plus spin–orbit shifts from r²SCAN in VASP where an element is as heavy as Cu (in a magnet, only with Se, Br, Te or I). They are lined up by the atoms' potentials in each slab's middle, and followed to the interface along any field there. Where a metal's carriers enter r²SCAN's own bands, they are read just behind the relaxed atoms. The crystals were relaxed once beforehand in VASP's r²SCAN+rVV10, and PET-MAD ranked their faces.", "check_against_measurements": {"summary": "The barriers were compared with published measurements on 249 pairs, whatever face was measured and with a pair's two barriers related by its measured gap, and were 0.45 eV off for electrons and 0.53 for holes (root mean square), with the largest misses on wide gaps. Their differences between two substrates under one metal beat predicting none, though for electrons only narrowly without the gaps of over 5 eV, but those between two metals on one substrate didn't: they were 0.44 eV off against 0.38, though 70% of those measured at 0.2 eV or more had the right sign. The works were compared with those of 62 pairs, mostly from liquid drops on ceramics or glass and then raised by 28% (the median by which the solid metals' calculated surface energies exceed their liquids' measured surface tensions), and were 0.76 J/m² too high on average, most of all on nitrides, SiC and diamond, and their differences were worse than predicting none (1.04 against 0.54 J/m²). The dipole is unchecked. Where two metals' barriers were calculated to differ by 0.65 eV or more, the measured difference was typically a third of that, so a ranking of metals is the calculation's, and may not hold in real contacts. The 25 electron barriers that were calculated at 0.6 eV or less, with 1.5 eV or more for holes, were 0.5 eV too low on average. About a fifth of the library was added after this comparison: most of its magnets, ordered alloys and semimetals, every crystal of over 24 atoms, and those with Pr, Nd or a noble gas. Eleven electron barriers with those metals, seven of them Cr's, were then 0.77 eV off, or 0.43 without Cr on BN, which was 2.2 eV too low. Three more were stopped unfinished.", "properties": {"electron barrier": {"bar": "missed, with an error in a change of substrate of 0.63 eV, against a bar of 0.40 and 1.31 for predicting no change", "least_change_taken_as_resolved": "0.65 eV"}, "hole barrier": {"bar": "missed, with an error in a change of substrate of 0.80 eV, against a bar of 0.40 and 1.71 for predicting no change", "least_change_taken_as_resolved": "0.8 eV"}}, "failed": {"a barrier's change between two metals on one substrate": "an error of 0.44 eV, against a bar of 0.40 and 0.38 for predicting no change", "work of separation": "an error in a change of 1.04 J/m², against a bar of 0.45 and 0.54 for predicting no change"}}, "known_limit": "Against measurements of liquid metals on crystals with a gap, this method's works of separation did worse than predicting no change. They are those of ideal, clean faces, and can be many times the measured ones, above all on diamond, SiC and nitrides.", "no_result": "The band edges of bulk AgTe couldn't be calculated, so no DFT was run on the interface. The electrons did not reach self-consistency.", "run_times": ["r²SCAN+rVV10 potentials and edges of a bulk crystal in our DFT code (32 atoms): 20 s on 16 vCPUs (AMD EPYC).", "HSE06 band edges of a bulk crystal in our DFT code (32 atoms): 47 s on 60 vCPUs (Intel Xeon).", "a step, with no result: 2,082 s on 16 vCPUs (Intel Xeon).", "structure search with the learned potential PET-MAD and D3 (152 atoms): 304 s on 16 vCPUs (AMD EPYC)."]}